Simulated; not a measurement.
{"series": "Ordered monolayers: R–COOH → RCOO* + H*; bare α-Al₂O₃(0001); 5.11 molecules per nm²", "what_changes": "the tail", "about": "These values are gathered from the members' own records, and the series may have further members that aren't given here. A pair of members is compared in the methods that have both. The methods disagree on it if two put it in opposite orders, each by more than any stated margin, and it's otherwise too close to tell if one is within that margin. Signs are counted likewise. A percentage is null where the mean size is within the margin. Agreement between methods doesn't show that they're right.", "quantities": [{"quantity": "the energy of the equation, per molecule, in eV", "methods_and_checks": ["Plane-wave PAW DFT in VASP 6.6.1, at 0 K with no vibrations. rev-vdW-DF2 relaxed the structures, and r²SCAN+rVV10, optB88-vdW and BEEF-vdW are single points on those. These calculations missed our marks against measured monolayers, as their changes of work function are off by 69 to 87%, mostly too negative, and their energies are unchecked. A second, harder search of 55 random layers found a packing over 0.1 eV lower for 3 of them, by up to 0.3 eV (16%). It moved their changes of work function, which depend strongly on the packing, by about 0.14 eV (12%) on average, and by up to 1.6 eV."], "members": [{"member": "R = ethyl", "rev-vdW-DF2": -2.3, "r²SCAN+rVV10": -2.45, "optB88-vdW": -2.5, "BEEF-vdW": -2.02}, {"member": "R = butyl", "rev-vdW-DF2": -2.44, "r²SCAN+rVV10": -2.56, "optB88-vdW": -2.71, "BEEF-vdW": -2.17}, {"member": "R = phenyl", "rev-vdW-DF2": -2.46, "r²SCAN+rVV10": -2.65, "optB88-vdW": -2.73, "BEEF-vdW": -2.11}, {"member": "R = benzyl", "note": "One of the face's Al has moved by 1.9 Å under the layer, and the values include that change of the face.", "rev-vdW-DF2": -2.6, "r²SCAN+rVV10": -2.79, "optB88-vdW": -2.92, "BEEF-vdW": -2.13}, {"member": "R = octyl", "rev-vdW-DF2": -2.74, "r²SCAN+rVV10": -2.87, "optB88-vdW": -3.15, "BEEF-vdW": -2.38}, {"member": "R = 11-aminoundecyl", "rev-vdW-DF2": -3.07, "r²SCAN+rVV10": -3.22, "optB88-vdW": -3.62, "BEEF-vdW": -2.56}, {"member": "R = 11-hydroxyundecyl", "rev-vdW-DF2": -3.07, "r²SCAN+rVV10": -3.22, "optB88-vdW": -3.61, "BEEF-vdW": -2.58}, {"member": "R = undec-10-enyl", "rev-vdW-DF2": -2.95, "r²SCAN+rVV10": -3.09, "optB88-vdW": -3.46, "BEEF-vdW": -2.51}, {"member": "R = undecyl", "rev-vdW-DF2": -2.97, "r²SCAN+rVV10": -3.12, "optB88-vdW": -3.49, "BEEF-vdW": -2.48}, {"member": "R = biphenyl-4-yl", "rev-vdW-DF2": -2.81, "r²SCAN+rVV10": -2.99, "optB88-vdW": -3.23, "BEEF-vdW": -2.26}, {"member": "R = dodecyl", "rev-vdW-DF2": -3.04, "r²SCAN+rVV10": -3.18, "optB88-vdW": -3.6, "BEEF-vdW": -2.53}, {"member": "R = octadecyl", "rev-vdW-DF2": -3.51, "r²SCAN+rVV10": -3.59, "optB88-vdW": -4.27, "BEEF-vdW": -3.01}], "agreement": {"margin": 0.1, "all methods": {"on_each_member's_sign": {"agree": 12, "disagree": 0}, "on_each_pair's_order": {"agree": 47, "disagree": 1, "too_close_to_tell": 18}}, "r²SCAN+rVV10 against rev-vdW-DF2": {"on_each_member's_sign": {"agree": 12, "disagree": 0}, "on_each_pair's_order": {"agree": 54, "disagree": 0, "too_close_to_tell": 12}, "mean_difference": -0.148, "mean_absolute_difference_as_percent_of_the_mean_size": 5.2, "mean_absolute_difference_in_changes_between_members_as_percent_of_their_mean_size": 8.6}, "optB88-vdW against rev-vdW-DF2": {"on_each_member's_sign": {"agree": 12, "disagree": 0}, "on_each_pair's_order": {"agree": 56, "disagree": 0, "too_close_to_tell": 10}, "mean_difference": -0.444, "mean_absolute_difference_as_percent_of_the_mean_size": 15.7, "mean_absolute_difference_in_changes_between_members_as_percent_of_their_mean_size": 46.6}, "BEEF-vdW against rev-vdW-DF2": {"on_each_member's_sign": {"agree": 12, "disagree": 0}, "on_each_pair's_order": {"agree": 49, "disagree": 0, "too_close_to_tell": 17}, "mean_difference": 0.435, "mean_absolute_difference_as_percent_of_the_mean_size": 15.4, "mean_absolute_difference_in_changes_between_members_as_percent_of_their_mean_size": 27.2}}}, {"quantity": "the change of work function, in eV", "methods_and_checks": ["Plane-wave PAW DFT in VASP 6.6.1, at 0 K with no vibrations. rev-vdW-DF2 relaxed the structures, and r²SCAN+rVV10, optB88-vdW and BEEF-vdW are single points on those. These calculations missed our marks against measured monolayers, as their changes of work function are off by 69 to 87%, mostly too negative, and their energies are unchecked. A second, harder search of 55 random layers found a packing over 0.1 eV lower for 3 of them, by up to 0.3 eV (16%). It moved their changes of work function, which depend strongly on the packing, by about 0.14 eV (12%) on average, and by up to 1.6 eV."], "members": [{"member": "R = ethyl", "rev-vdW-DF2": -0.61, "r²SCAN+rVV10": -0.54, "optB88-vdW": -0.6, "BEEF-vdW": -0.5}, {"member": "R = butyl", "rev-vdW-DF2": -0.37, "r²SCAN+rVV10": -0.29, "optB88-vdW": -0.35, "BEEF-vdW": -0.24}, {"member": "R = phenyl", "rev-vdW-DF2": -1.72, "r²SCAN+rVV10": -1.69, "optB88-vdW": -1.73, "BEEF-vdW": -1.64}, {"member": "R = benzyl", "note": "One of the face's Al has moved by 1.9 Å under the layer, and the values include that change of the face.", "rev-vdW-DF2": -0.81, "r²SCAN+rVV10": -0.78, "optB88-vdW": -0.82, "BEEF-vdW": -0.76}, {"member": "R = octyl", "rev-vdW-DF2": -0.45, "r²SCAN+rVV10": -0.38, "optB88-vdW": -0.44, "BEEF-vdW": -0.33}, {"member": "R = 11-aminoundecyl", "rev-vdW-DF2": -0.54, "r²SCAN+rVV10": -0.48, "optB88-vdW": -0.53, "BEEF-vdW": -0.41}, {"member": "R = 11-hydroxyundecyl", "rev-vdW-DF2": 0.14, "r²SCAN+rVV10": 0.21, "optB88-vdW": 0.16, "BEEF-vdW": 0.27}, {"member": "R = undec-10-enyl", "rev-vdW-DF2": -0.04, "r²SCAN+rVV10": 0.05, "optB88-vdW": -0.03, "BEEF-vdW": 0.09}, {"member": "R = undecyl", "rev-vdW-DF2": -0.39, "r²SCAN+rVV10": -0.32, "optB88-vdW": -0.38, "BEEF-vdW": -0.26}, {"member": "R = biphenyl-4-yl", "rev-vdW-DF2": -1.02, "r²SCAN+rVV10": -0.96, "optB88-vdW": -1.03, "BEEF-vdW": -0.92}, {"member": "R = dodecyl", "rev-vdW-DF2": -0.49, "r²SCAN+rVV10": -0.41, "optB88-vdW": -0.48, "BEEF-vdW": -0.37}, {"member": "R = octadecyl", "rev-vdW-DF2": -0.46, "r²SCAN+rVV10": -0.38, "optB88-vdW": -0.44, "BEEF-vdW": -0.33}], "agreement": {"margin": 0.3, "all methods": {"on_each_member's_sign": {"agree": 8, "disagree": 0, "too_close_to_tell": 4}, "on_each_pair's_order": {"agree": 41, "disagree": 0, "too_close_to_tell": 25}}, "r²SCAN+rVV10 against rev-vdW-DF2": {"on_each_member's_sign": {"agree": 9, "disagree": 0, "too_close_to_tell": 3}, "on_each_pair's_order": {"agree": 41, "disagree": 0, "too_close_to_tell": 25}, "mean_difference": 0.0658, "mean_absolute_difference_as_percent_of_the_mean_size": 11.2, "mean_absolute_difference_in_changes_between_members_as_percent_of_their_mean_size": 4.0}, "optB88-vdW against rev-vdW-DF2": {"on_each_member's_sign": {"agree": 10, "disagree": 0, "too_close_to_tell": 2}, "on_each_pair's_order": {"agree": 41, "disagree": 0, "too_close_to_tell": 25}, "mean_difference": 0.0075, "mean_absolute_difference_as_percent_of_the_mean_size": 2.1, "mean_absolute_difference_in_changes_between_members_as_percent_of_their_mean_size": 2.4}, "BEEF-vdW against rev-vdW-DF2": {"on_each_member's_sign": {"agree": 8, "disagree": 0, "too_close_to_tell": 4}, "on_each_pair's_order": {"agree": 41, "disagree": 0, "too_close_to_tell": 25}, "mean_difference": 0.113, "mean_absolute_difference_as_percent_of_the_mean_size": 19.3, "mean_absolute_difference_in_changes_between_members_as_percent_of_their_mean_size": 5.0}}}]}